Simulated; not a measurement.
{"series": "Pairs of Cl on a site of O with a defect on a site of Zr in monoclinic ZrO2, at the charge +2", "what_changes": "the partner", "about": "These values are gathered from the members' own records, and the series may have further members that aren't given here. A pair of members is compared in the methods that have both. The methods disagree on it if two put it in opposite orders, each by more than any stated margin, and it's otherwise too close to tell if one is within that margin. Signs are counted likewise. A percentage is null where the mean size is within the margin. Agreement between methods doesn't show that they're right.", "quantities": [{"quantity": "the relaxation volume with the Fermi level tied to the conduction band's edge, in Å³", "methods_and_checks": ["Plane-wave PAW DFT, from supercells' stresses, with each method on its own lattice. Against measurements, and as a share of their mean size, HSE06 missed the volumes of 12 dopants in Si, Ge, GaAs and diamond by 20% on average, the pressure shifts of 16 levels in Si, Ge, GaAs and InP by 19%, and the traceless dipoles of 6 defects in Si and diamond by 26%, with every clear sign right. Most of those levels' shifts are largely the band's own. No other host was checked, and so no oxide or nitride."], "members": [{"member": "La on a site of Zr", "HSE06": 18.9, "DD-r²SCAN": 20.0, "r²SCAN": 20.7}, {"member": "Sc on a site of Zr", "HSE06": 5.7, "DD-r²SCAN": 5.8, "r²SCAN": 6.2}], "agreement": {"margin": 0.7, "all methods": {"on_each_member's_sign": {"agree": 2, "disagree": 0}, "on_each_pair's_order": {"agree": 1, "disagree": 0}}, "DD-r²SCAN against HSE06": {"on_each_member's_sign": {"agree": 2, "disagree": 0}, "on_each_pair's_order": {"agree": 1, "disagree": 0}, "mean_difference": 0.6, "mean_absolute_difference_as_percent_of_the_mean_size": 4.9, "mean_absolute_difference_in_changes_between_members_as_percent_of_their_mean_size": 7.6}, "r²SCAN against HSE06": {"on_each_member's_sign": {"agree": 2, "disagree": 0}, "on_each_pair's_order": {"agree": 1, "disagree": 0}, "mean_difference": 1.15, "mean_absolute_difference_as_percent_of_the_mean_size": 9.3, "mean_absolute_difference_in_changes_between_members_as_percent_of_their_mean_size": 9.8}}}]}